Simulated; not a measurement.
{"formula": "Sr3Ca2Bi4", "space_group": "P2_1/c", "property": "band gap", "method": {"name": "HSE06, without phonons or spin–orbit coupling, but for the values that name the coupling", "program": "dft", "known_error": "In our tests on 27 semiconductors to which it gave under 1 eV, HSE06 missed the measured gap by 0.2 eV on average."}, "notes": ["HSE06's band edges were sought on its k-mesh, at points where the ground state's bands lie at or near their edges, and where its own levels pointed to a narrower gap. So a place that symmetry doesn't fix is usually taken from those bands, and is only rough.", "The change that spin–orbit coupling makes to the gap is from HSE06 made self-consistent with it.", "In our tests on 16 gaps under 4 eV, HSE06 with the coupling was 0.2 eV narrower than measured on average, and it can be 1 eV narrower in an ionic crystal.", "Coordinates of k are in the reciprocal axes of the conventional cell.", "The remaining notes are on the crystal's structure and ground state.", "The ground state's two gaps alone don't show whether spin–orbit coupling has inverted the bands."], "caution": "Some of these results are doubtful; see the notes after them.", "values": {"band_gap_eV": 0.32, "gap_type": "indirect", "valence_top_at": "near k = (0, 0, 0.36)", "conduction_bottom_at": "near k = (0.04, 0.41, −0.02)", "least_direct_gap_eV": 0.48, "least_direct_gap_at": "near k = (0.02, 0, −0.41)", "band_gap_with_spin_orbit_eV": 0.23, "least_direct_gap_with_spin_orbit_eV": 0.36}, "structure": {"cell": {"a": 9.176, "b": 8.692, "c": 8.51, "beta": 112.67}, "sites": [["Sr", "2a", 0, 0, 0], ["Sr", "4e", 0.3253, 0.1899, 0.4507], ["Ca", "4e", 0.2774, 0.6481, 0.2765], ["Bi", "4e", 0.0093, 0.1283, 0.6248], ["Bi", "4e", 0.407, 0.5456, 0.6783]], "relaxed_in": "r²SCAN+rVV10", "starting_structure": "a guess, made by putting other elements into another crystal's structure, and relaxing or resizing it with learned potentials"}, "ground_state": {"method": "r²SCAN+rVV10", "program": "dft", "energy_above_hull_meV_per_atom": 5, "band_gap_eV": 0.13, "band_gap_with_spin_orbit_eV": 0.08, "magnetic_order": "none"}, "notes_on_the_results": {"notes": ["In so narrow a gap the coupling may have inverted the bands, which this calculation doesn't check."]}, "run_times": {"this_property": ["HSE06 single point with band energies, 6 runs (18 atoms): from 32 s (20 k-points, bands at 10 k-points) to 55 s (24 k-points, bands at 14 k-points) on 32 vCPUs (AMD EPYC), summing to 4.5 min.", "HSE06 single point with band energies, 3 runs (18 atoms, 6 k-points): from 41 s (bands at 10 k-points) to 67 s (bands at 15 k-points) on 16 vCPUs, summing to 2.8 min.", "HSE06+SOC single point with band energies, 3 runs (18 atoms, 20 k-points): from 5.9 min (bands at 4 k-points) to 9.2 min (bands at 10 k-points) on 16 vCPUs (AMD EPYC), summing to 24 min.", "Together these used 9.6 vCPU-hours."]}}